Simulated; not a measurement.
{"series": "Thermal ALD from Ti(CH3)Cl3 and SiH3CH3", "what_changes": "the film or its face", "about": "These values are gathered from the members' own records, and the series may have further members that aren't given here. A pair of members is compared in the methods that have both. The methods disagree on it if two put it in opposite orders, each by more than any stated margin, and it's otherwise too close to tell if one is within that margin. Signs are counted likewise. A percentage is null where the mean size is within the margin. Agreement between methods doesn't show that they're right.", "quantities": [{"quantity": "the lowest temperature at which the precursor by itself goes on depositing its metal, or a carbide, nitride, oxide or phosphide of it, in K", "methods_and_checks": ["Our own mean-field simulations of thermal ALD on one face of the film, every 25 °C from 50 to 650 °C, with rate constants from plane-wave DFT: rev-vdW-DF2's structures and vibrations, and each functional's single points. Doses are 10 Pa of the precursor for 2 s and 100 Pa of each co-reactant for 10 s. optB88-vdW is close kin to rev-vdW-DF2, and RPBE has no dispersion, which can give a molecule a false barrier to landing. The model has only the film's own surface and buries free carbon only where a quantity says so, so it can miss the decomposition that ends a real window. It assumes that by-products never return, so that an uphill cycle can run, that a dose of Si or B limits itself, and that just one layer of a compound film can react in a cycle, and mixes freely. It also assumes that H and a co-reactant's own species don't crowd the precursor's, though in DFT's layers they do. Many windows rest on that, so a note gives rev-vdW-DF2's value with shared crowding where it differs. Each cycle has its own list of steps, whose choice can change a carbon-bearing precursor's growth hundreds of times, and decide whether there is any. A full layer can jam, since a step's products need their whole size in it, which can give a false lack of growth. Growth can be very sensitive to those sizes: making one residue 7% smaller cut one cycle's a hundredfold, and giving fragments that differ only in H their own sizes, in place of one, moved some onsets by over 200 K, in several functionals alike. Growth counts as the film's where it's near its composition, the precursor doesn't go on depositing with its residues, and no one foreign solid stays favoured, with over one atom a nm² of its foreign elements on the face, through all the doses (in unlimited growth, the precursor's) of the last cycle, or of most of the last ones where they swing. One usually is after some dose, so a real film may be impure. Growth doesn't count as self-limited where a longer dose of the precursor, or of a co-reactant with Al or Zn, was found to raise the deposit steeply, to several layers. All four functionals put every checked deposition from a halide, a carbonyl or RuO4 too far uphill, by about half of its enthalpy's mean size, so a lack of growth, or etching, may be false even where they agree. This model missed our pass mark against published processes (70% of each outcome right, and temperatures within 50 K, better than guessing their median and 75% in order). So did an earlier version, whose cases guided its changes. It ran at its own doses, on flat faces, and is fitted to no case, but wasn't built blind to any. Growth counted, self-limited or not, at any temperature that the paper tried, unless one foreign solid stayed favoured. The figures are rev-vdW-DF2's. Its new cases are too few for a pass. Of 6 processes that grew the metal, it grew it in 3, but all of those are just old cases with one more dose. In 6 that grew an oxide or a nitride, it grew no metal, but nothing else either. For 7 precursors, its temperatures of decomposition were a mean 219 K from the published ones (42% of the absolute temperature; +162 K with its sign), or 120 K (23%; +40 K) if their carbon can become graphite, against 85 K for guessing their median. Many of the published ones are only upper bounds, and one is disputed. On the old cases, which are no test of the changes, it grew the metal in 19 of the 24 that did (RPBE in 4, and rev-vdW-DF2 in 2 if every adsorbate crowds every other), and wrongly in 3 of the 11 that didn't. It was off by 78 K (16%; +58 K) in 18 lowest reported temperatures of growth, against 47 K for guessing, and by 267 K (50%; +255 K) in 8 of decomposition, or 126 K (24%; +37 K) with graphite, against 86 K. Temperatures outside 50 to 650 °C count as those ends, and without graphite 9 of the 15 precursors didn't decompose below 650 °C. Most of the processes that grew the metal burn the ligands of Ru, Rh or Ir, and none confirms the model's growth from a chloride, or of a silicide or an aluminide. The model also missed our pass mark on published processes for Co, Cu, Ni, Pt, W and four nitrides, with no silicide or aluminide among them. They were listed beforehand, but the model was then changed after runs on closely related cycles, and a few weren't calculated. In rev-vdW-DF2 it grew the metal in 13 of 15 that did (7 if every adsorbate crowds every other, and 4 in RPBE), though two of those were only a Cu precursor's own decomposition. The count stayed at 13 until more of nitrogen's steps were added, which made it 14, but that came after these results had been seen, so the gain is no test. It grew the metal in just 2 of 12 more that had been set aside as poorer tests. It grew a conducting nitride in 2 of 10 that did, and only from 450 °C. Of 28 that gave an oxide, another nitride or nothing, it wrongly grew the conductor in 11 (4 with that crowding), and nothing in 14. With O₂ or O₃ as the only co-reactant, all 12 processes of Co, Cu, Ni and W really gave oxides, but it gave the metal in 7. It was off by a mean 122 K (23% of the absolute temperature; +89 K with its sign) in 11 lowest reported temperatures of growth, most of all on the nitrides, against 79 K for guessing their median. In 11 temperatures of decomposition, many only bounds and none on Cu or Ni, it was off by 264 K (51%; +264 K), or 135 K (26%; +84 K) with graphite, against 66 K. Those figures count as 650 °C the 2 that didn't grow below that, and the 7 that didn't decompose (1 with graphite)."], "members": [{"member": "C49-TiSi₂(021)", "note": "No temperature can be given in rev-vdW-DF2, r²SCAN+rVV10, optB88-vdW and RPBE. With shared crowding, 598 K. The precursor's carbon has no sink in the model's main runs, so any that stays shuts the face, and limits the growth by assumption. A lack of deposition by the precursor alone, or a window's upper end, is therefore no sign that it's stable. In the other limit, if its carbon can also become graphite with no barrier, which may be too easy, the precursor alone first goes on depositing at 200 °C in rev-vdW-DF2. Only bare C atoms and chains become graphite, so any other fragments can jam the face, and delay that by over 100 K. In optB88-vdW the equations couldn't be integrated at some temperatures up to 400 °C, which count as giving no growth."}, {"member": "C54-TiSi₂(111)", "note": "No temperature can be given in rev-vdW-DF2, r²SCAN+rVV10, optB88-vdW and RPBE. The precursor's carbon has no sink in the model's main runs, so any that stays shuts the face, and limits the growth by assumption. A lack of deposition by the precursor alone, or a window's upper end, is therefore no sign that it's stable. In the other limit, if its carbon can also become graphite with no barrier, which may be too easy, the precursor alone first goes on depositing at 200 °C in rev-vdW-DF2. Only bare C atoms and chains become graphite, so any other fragments can jam the face, and delay that by over 100 K. Near or below the simulated amounts of C*, DFT's layers rebuild the face or react, so their saturation is unsure, and a real face may go on reacting."}, {"member": "C54-TiSi₂(131)", "note": "No temperature can be given in rev-vdW-DF2 and r²SCAN+rVV10. With shared crowding, 523 K. Any metal from the precursor by itself grows at this compound face's rates, though it would soon cover the face, so such growth may be false. The precursor's carbon has no sink in the model's main runs, so any that stays shuts the face, and limits the growth by assumption. A lack of deposition by the precursor alone, or a window's upper end, is therefore no sign that it's stable. In the other limit, if its carbon can also become graphite with no barrier, which may be too easy, the precursor alone first goes on depositing at 275 °C in rev-vdW-DF2. Only bare C atoms and chains become graphite, so any other fragments can jam the face, and delay that by over 100 K. TiCl3 leaves as fast as its vapour pressure in the model allows at 200 to 225 °C in r²SCAN+rVV10; 225 to 250 °C in optB88-vdW. That rate is an upper bound, and the pressure can be several powers of ten off, so any etching, onset or end of growth there is unsure.", "optB88-vdW": 573.0, "RPBE": 598.0}, {"member": "Ti₅Si₃(0001)", "note": "With shared crowding, 548 K. Any metal from the precursor by itself grows at this compound face's rates, though it would soon cover the face, so such growth may be false. The precursor's carbon has no sink in the model's main runs, so any that stays shuts the face, and limits the growth by assumption. A lack of deposition by the precursor alone, or a window's upper end, is therefore no sign that it's stable. In the other limit, if its carbon can also become graphite with no barrier, which may be too easy, the precursor alone first goes on depositing at 425 °C in rev-vdW-DF2. Only bare C atoms and chains become graphite, so any other fragments can jam the face, and delay that by over 100 K. TiCl3 leaves as fast as its vapour pressure in the model allows at 200 °C in r²SCAN+rVV10. That rate is an upper bound, and the pressure can be several powers of ten off, so any etching, onset or end of growth there is unsure. Near or below the simulated amounts of C*, DFT's layers rebuild the face or react, so their saturation is unsure, and a real face may go on reacting.", "rev-vdW-DF2": 798.0, "r²SCAN+rVV10": 773.0, "optB88-vdW": 648.0, "RPBE": 598.0}], "agreement": {"margin": 25.0, "all methods but RPBE": {"on_each_member's_sign": {"agree": 1, "disagree": 0}, "on_each_pair's_order": {"agree": 0, "disagree": 0}}, "all methods": {"on_each_member's_sign": {"agree": 2, "disagree": 0}, "on_each_pair's_order": {"agree": 0, "disagree": 0, "too_close_to_tell": 1}}, "RPBE against optB88-vdW": {"on_each_member's_sign": {"agree": 2, "disagree": 0}, "on_each_pair's_order": {"agree": 0, "disagree": 0, "too_close_to_tell": 1}, "mean_difference": -12.5, "mean_absolute_difference_as_percent_of_the_mean_size": 6.1, "mean_absolute_difference_in_changes_between_members_as_percent_of_their_mean_size": 100.0}}}, {"quantity": "the lowest temperature at which one dose of the precursor by itself leaves a C atom a nm² in broken ligands, in K", "methods_and_checks": ["Our own mean-field simulations of thermal ALD on one face of the film, every 25 °C from 50 to 650 °C, with rate constants from plane-wave DFT: rev-vdW-DF2's structures and vibrations, and each functional's single points. Doses are 10 Pa of the precursor for 2 s and 100 Pa of each co-reactant for 10 s. optB88-vdW is close kin to rev-vdW-DF2, and RPBE has no dispersion, which can give a molecule a false barrier to landing. The model has only the film's own surface and buries free carbon only where a quantity says so, so it can miss the decomposition that ends a real window. It assumes that by-products never return, so that an uphill cycle can run, that a dose of Si or B limits itself, and that just one layer of a compound film can react in a cycle, and mixes freely. It also assumes that H and a co-reactant's own species don't crowd the precursor's, though in DFT's layers they do. Many windows rest on that, so a note gives rev-vdW-DF2's value with shared crowding where it differs. Each cycle has its own list of steps, whose choice can change a carbon-bearing precursor's growth hundreds of times, and decide whether there is any. A full layer can jam, since a step's products need their whole size in it, which can give a false lack of growth. Growth can be very sensitive to those sizes: making one residue 7% smaller cut one cycle's a hundredfold, and giving fragments that differ only in H their own sizes, in place of one, moved some onsets by over 200 K, in several functionals alike. Growth counts as the film's where it's near its composition, the precursor doesn't go on depositing with its residues, and no one foreign solid stays favoured, with over one atom a nm² of its foreign elements on the face, through all the doses (in unlimited growth, the precursor's) of the last cycle, or of most of the last ones where they swing. One usually is after some dose, so a real film may be impure. Growth doesn't count as self-limited where a longer dose of the precursor, or of a co-reactant with Al or Zn, was found to raise the deposit steeply, to several layers. All four functionals put every checked deposition from a halide, a carbonyl or RuO4 too far uphill, by about half of its enthalpy's mean size, so a lack of growth, or etching, may be false even where they agree. This model missed our pass mark against published processes (70% of each outcome right, and temperatures within 50 K, better than guessing their median and 75% in order). So did an earlier version, whose cases guided its changes. It ran at its own doses, on flat faces, and is fitted to no case, but wasn't built blind to any. Growth counted, self-limited or not, at any temperature that the paper tried, unless one foreign solid stayed favoured. The figures are rev-vdW-DF2's. Its new cases are too few for a pass. Of 6 processes that grew the metal, it grew it in 3, but all of those are just old cases with one more dose. In 6 that grew an oxide or a nitride, it grew no metal, but nothing else either. For 7 precursors, its temperatures of decomposition were a mean 219 K from the published ones (42% of the absolute temperature; +162 K with its sign), or 120 K (23%; +40 K) if their carbon can become graphite, against 85 K for guessing their median. Many of the published ones are only upper bounds, and one is disputed. On the old cases, which are no test of the changes, it grew the metal in 19 of the 24 that did (RPBE in 4, and rev-vdW-DF2 in 2 if every adsorbate crowds every other), and wrongly in 3 of the 11 that didn't. It was off by 78 K (16%; +58 K) in 18 lowest reported temperatures of growth, against 47 K for guessing, and by 267 K (50%; +255 K) in 8 of decomposition, or 126 K (24%; +37 K) with graphite, against 86 K. Temperatures outside 50 to 650 °C count as those ends, and without graphite 9 of the 15 precursors didn't decompose below 650 °C. Most of the processes that grew the metal burn the ligands of Ru, Rh or Ir, and none confirms the model's growth from a chloride, or of a silicide or an aluminide. The model also missed our pass mark on published processes for Co, Cu, Ni, Pt, W and four nitrides, with no silicide or aluminide among them. They were listed beforehand, but the model was then changed after runs on closely related cycles, and a few weren't calculated. In rev-vdW-DF2 it grew the metal in 13 of 15 that did (7 if every adsorbate crowds every other, and 4 in RPBE), though two of those were only a Cu precursor's own decomposition. The count stayed at 13 until more of nitrogen's steps were added, which made it 14, but that came after these results had been seen, so the gain is no test. It grew the metal in just 2 of 12 more that had been set aside as poorer tests. It grew a conducting nitride in 2 of 10 that did, and only from 450 °C. Of 28 that gave an oxide, another nitride or nothing, it wrongly grew the conductor in 11 (4 with that crowding), and nothing in 14. With O₂ or O₃ as the only co-reactant, all 12 processes of Co, Cu, Ni and W really gave oxides, but it gave the metal in 7. It was off by a mean 122 K (23% of the absolute temperature; +89 K with its sign) in 11 lowest reported temperatures of growth, most of all on the nitrides, against 79 K for guessing their median. In 11 temperatures of decomposition, many only bounds and none on Cu or Ni, it was off by 264 K (51%; +264 K), or 135 K (26%; +84 K) with graphite, against 66 K. Those figures count as 650 °C the 2 that didn't grow below that, and the 7 that didn't decompose (1 with graphite)."], "members": [{"member": "C49-TiSi₂(021)", "note": "None up to 923 K in RPBE. Perhaps lower in rev-vdW-DF2, r²SCAN+rVV10 and optB88-vdW. With shared crowding, 473 K. The precursor's carbon has no sink in the model's main runs, so any that stays shuts the face, and limits the growth by assumption. A lack of deposition by the precursor alone, or a window's upper end, is therefore no sign that it's stable. In the other limit, if its carbon can also become graphite with no barrier, which may be too easy, the precursor alone first goes on depositing at 200 °C in rev-vdW-DF2. Only bare C atoms and chains become graphite, so any other fragments can jam the face, and delay that by over 100 K. In optB88-vdW the equations couldn't be integrated at some temperatures up to 400 °C, which count as giving no growth.", "rev-vdW-DF2": 323.0, "r²SCAN+rVV10": 323.0, "optB88-vdW": 323.0}, {"member": "C54-TiSi₂(111)", "note": "None up to 923 K in RPBE. Perhaps lower in rev-vdW-DF2, r²SCAN+rVV10 and optB88-vdW. The precursor's carbon has no sink in the model's main runs, so any that stays shuts the face, and limits the growth by assumption. A lack of deposition by the precursor alone, or a window's upper end, is therefore no sign that it's stable. In the other limit, if its carbon can also become graphite with no barrier, which may be too easy, the precursor alone first goes on depositing at 200 °C in rev-vdW-DF2. Only bare C atoms and chains become graphite, so any other fragments can jam the face, and delay that by over 100 K. Near or below the simulated amounts of C*, DFT's layers rebuild the face or react, so their saturation is unsure, and a real face may go on reacting.", "rev-vdW-DF2": 323.0, "r²SCAN+rVV10": 323.0, "optB88-vdW": 323.0}, {"member": "C54-TiSi₂(131)", "note": "Perhaps lower in rev-vdW-DF2, r²SCAN+rVV10, optB88-vdW and RPBE. Any metal from the precursor by itself grows at this compound face's rates, though it would soon cover the face, so such growth may be false. The precursor's carbon has no sink in the model's main runs, so any that stays shuts the face, and limits the growth by assumption. A lack of deposition by the precursor alone, or a window's upper end, is therefore no sign that it's stable. In the other limit, if its carbon can also become graphite with no barrier, which may be too easy, the precursor alone first goes on depositing at 275 °C in rev-vdW-DF2. Only bare C atoms and chains become graphite, so any other fragments can jam the face, and delay that by over 100 K. TiCl3 leaves as fast as its vapour pressure in the model allows at 200 to 225 °C in r²SCAN+rVV10; 225 to 250 °C in optB88-vdW. That rate is an upper bound, and the pressure can be several powers of ten off, so any etching, onset or end of growth there is unsure.", "rev-vdW-DF2": 323.0, "r²SCAN+rVV10": 323.0, "optB88-vdW": 323.0, "RPBE": 323.0}, {"member": "Ti₅Si₃(0001)", "note": "Perhaps lower in rev-vdW-DF2, r²SCAN+rVV10, optB88-vdW and RPBE. Any metal from the precursor by itself grows at this compound face's rates, though it would soon cover the face, so such growth may be false. The precursor's carbon has no sink in the model's main runs, so any that stays shuts the face, and limits the growth by assumption. A lack of deposition by the precursor alone, or a window's upper end, is therefore no sign that it's stable. In the other limit, if its carbon can also become graphite with no barrier, which may be too easy, the precursor alone first goes on depositing at 425 °C in rev-vdW-DF2. Only bare C atoms and chains become graphite, so any other fragments can jam the face, and delay that by over 100 K. TiCl3 leaves as fast as its vapour pressure in the model allows at 200 °C in r²SCAN+rVV10. That rate is an upper bound, and the pressure can be several powers of ten off, so any etching, onset or end of growth there is unsure. Near or below the simulated amounts of C*, DFT's layers rebuild the face or react, so their saturation is unsure, and a real face may go on reacting.", "rev-vdW-DF2": 323.0, "r²SCAN+rVV10": 323.0, "optB88-vdW": 323.0, "RPBE": 323.0}], "agreement": {"margin": 25.0, "all methods but RPBE": {"on_each_member's_sign": {"agree": 4, "disagree": 0}, "on_each_pair's_order": {"agree": 0, "disagree": 0, "too_close_to_tell": 6}}, "all methods": {"on_each_member's_sign": {"agree": 4, "disagree": 0}, "on_each_pair's_order": {"agree": 0, "disagree": 0, "too_close_to_tell": 6}}, "r²SCAN+rVV10 against rev-vdW-DF2": {"on_each_member's_sign": {"agree": 4, "disagree": 0}, "on_each_pair's_order": {"agree": 0, "disagree": 0, "too_close_to_tell": 6}, "mean_difference": 0.0, "mean_absolute_difference_as_percent_of_the_mean_size": 0.0, "mean_absolute_difference_in_changes_between_members_as_percent_of_their_mean_size": null}, "optB88-vdW against rev-vdW-DF2": {"on_each_member's_sign": {"agree": 4, "disagree": 0}, "on_each_pair's_order": {"agree": 0, "disagree": 0, "too_close_to_tell": 6}, "mean_difference": 0.0, "mean_absolute_difference_as_percent_of_the_mean_size": 0.0, "mean_absolute_difference_in_changes_between_members_as_percent_of_their_mean_size": null}, "RPBE against rev-vdW-DF2": {"on_each_member's_sign": {"agree": 2, "disagree": 0}, "on_each_pair's_order": {"agree": 0, "disagree": 0, "too_close_to_tell": 1}, "mean_difference": 0.0, "mean_absolute_difference_as_percent_of_the_mean_size": 0.0, "mean_absolute_difference_in_changes_between_members_as_percent_of_their_mean_size": null}}}, {"quantity": "the lowest temperature at which the precursor by itself goes on depositing if its carbon can also become graphite with no barrier, in K", "methods_and_checks": ["Our own mean-field simulations of thermal ALD on one face of the film, every 25 °C from 50 to 650 °C, with rate constants from plane-wave DFT: rev-vdW-DF2's structures and vibrations, and each functional's single points. Doses are 10 Pa of the precursor for 2 s and 100 Pa of each co-reactant for 10 s. optB88-vdW is close kin to rev-vdW-DF2, and RPBE has no dispersion, which can give a molecule a false barrier to landing. The model has only the film's own surface and buries free carbon only where a quantity says so, so it can miss the decomposition that ends a real window. It assumes that by-products never return, so that an uphill cycle can run, that a dose of Si or B limits itself, and that just one layer of a compound film can react in a cycle, and mixes freely. It also assumes that H and a co-reactant's own species don't crowd the precursor's, though in DFT's layers they do. Many windows rest on that, so a note gives rev-vdW-DF2's value with shared crowding where it differs. Each cycle has its own list of steps, whose choice can change a carbon-bearing precursor's growth hundreds of times, and decide whether there is any. A full layer can jam, since a step's products need their whole size in it, which can give a false lack of growth. Growth can be very sensitive to those sizes: making one residue 7% smaller cut one cycle's a hundredfold, and giving fragments that differ only in H their own sizes, in place of one, moved some onsets by over 200 K, in several functionals alike. Growth counts as the film's where it's near its composition, the precursor doesn't go on depositing with its residues, and no one foreign solid stays favoured, with over one atom a nm² of its foreign elements on the face, through all the doses (in unlimited growth, the precursor's) of the last cycle, or of most of the last ones where they swing. One usually is after some dose, so a real film may be impure. Growth doesn't count as self-limited where a longer dose of the precursor, or of a co-reactant with Al or Zn, was found to raise the deposit steeply, to several layers. All four functionals put every checked deposition from a halide, a carbonyl or RuO4 too far uphill, by about half of its enthalpy's mean size, so a lack of growth, or etching, may be false even where they agree. This model missed our pass mark against published processes (70% of each outcome right, and temperatures within 50 K, better than guessing their median and 75% in order). So did an earlier version, whose cases guided its changes. It ran at its own doses, on flat faces, and is fitted to no case, but wasn't built blind to any. Growth counted, self-limited or not, at any temperature that the paper tried, unless one foreign solid stayed favoured. The figures are rev-vdW-DF2's. Its new cases are too few for a pass. Of 6 processes that grew the metal, it grew it in 3, but all of those are just old cases with one more dose. In 6 that grew an oxide or a nitride, it grew no metal, but nothing else either. For 7 precursors, its temperatures of decomposition were a mean 219 K from the published ones (42% of the absolute temperature; +162 K with its sign), or 120 K (23%; +40 K) if their carbon can become graphite, against 85 K for guessing their median. Many of the published ones are only upper bounds, and one is disputed. On the old cases, which are no test of the changes, it grew the metal in 19 of the 24 that did (RPBE in 4, and rev-vdW-DF2 in 2 if every adsorbate crowds every other), and wrongly in 3 of the 11 that didn't. It was off by 78 K (16%; +58 K) in 18 lowest reported temperatures of growth, against 47 K for guessing, and by 267 K (50%; +255 K) in 8 of decomposition, or 126 K (24%; +37 K) with graphite, against 86 K. Temperatures outside 50 to 650 °C count as those ends, and without graphite 9 of the 15 precursors didn't decompose below 650 °C. Most of the processes that grew the metal burn the ligands of Ru, Rh or Ir, and none confirms the model's growth from a chloride, or of a silicide or an aluminide. The model also missed our pass mark on published processes for Co, Cu, Ni, Pt, W and four nitrides, with no silicide or aluminide among them. They were listed beforehand, but the model was then changed after runs on closely related cycles, and a few weren't calculated. In rev-vdW-DF2 it grew the metal in 13 of 15 that did (7 if every adsorbate crowds every other, and 4 in RPBE), though two of those were only a Cu precursor's own decomposition. The count stayed at 13 until more of nitrogen's steps were added, which made it 14, but that came after these results had been seen, so the gain is no test. It grew the metal in just 2 of 12 more that had been set aside as poorer tests. It grew a conducting nitride in 2 of 10 that did, and only from 450 °C. Of 28 that gave an oxide, another nitride or nothing, it wrongly grew the conductor in 11 (4 with that crowding), and nothing in 14. With O₂ or O₃ as the only co-reactant, all 12 processes of Co, Cu, Ni and W really gave oxides, but it gave the metal in 7. It was off by a mean 122 K (23% of the absolute temperature; +89 K with its sign) in 11 lowest reported temperatures of growth, most of all on the nitrides, against 79 K for guessing their median. In 11 temperatures of decomposition, many only bounds and none on Cu or Ni, it was off by 264 K (51%; +264 K), or 135 K (26%; +84 K) with graphite, against 66 K. Those figures count as 650 °C the 2 that didn't grow below that, and the 7 that didn't decompose (1 with graphite)."], "members": [{"member": "C49-TiSi₂(021)", "note": "No temperature can be given in RPBE. With shared crowding, 498 K. The precursor's carbon has no sink in the model's main runs, so any that stays shuts the face, and limits the growth by assumption. A lack of deposition by the precursor alone, or a window's upper end, is therefore no sign that it's stable. In the other limit, if its carbon can also become graphite with no barrier, which may be too easy, the precursor alone first goes on depositing at 200 °C in rev-vdW-DF2. Only bare C atoms and chains become graphite, so any other fragments can jam the face, and delay that by over 100 K. In optB88-vdW the equations couldn't be integrated at some temperatures up to 400 °C, which count as giving no growth.", "rev-vdW-DF2": 473.0, "r²SCAN+rVV10": 523.0, "optB88-vdW": 473.0}, {"member": "C54-TiSi₂(111)", "note": "No temperature can be given in RPBE. The precursor's carbon has no sink in the model's main runs, so any that stays shuts the face, and limits the growth by assumption. A lack of deposition by the precursor alone, or a window's upper end, is therefore no sign that it's stable. In the other limit, if its carbon can also become graphite with no barrier, which may be too easy, the precursor alone first goes on depositing at 200 °C in rev-vdW-DF2. Only bare C atoms and chains become graphite, so any other fragments can jam the face, and delay that by over 100 K. Near or below the simulated amounts of C*, DFT's layers rebuild the face or react, so their saturation is unsure, and a real face may go on reacting.", "rev-vdW-DF2": 473.0, "r²SCAN+rVV10": 523.0, "optB88-vdW": 473.0}, {"member": "C54-TiSi₂(131)", "note": "With shared crowding, 498 K. Any metal from the precursor by itself grows at this compound face's rates, though it would soon cover the face, so such growth may be false. The precursor's carbon has no sink in the model's main runs, so any that stays shuts the face, and limits the growth by assumption. A lack of deposition by the precursor alone, or a window's upper end, is therefore no sign that it's stable. In the other limit, if its carbon can also become graphite with no barrier, which may be too easy, the precursor alone first goes on depositing at 275 °C in rev-vdW-DF2. Only bare C atoms and chains become graphite, so any other fragments can jam the face, and delay that by over 100 K. TiCl3 leaves as fast as its vapour pressure in the model allows at 200 to 225 °C in r²SCAN+rVV10; 225 to 250 °C in optB88-vdW. That rate is an upper bound, and the pressure can be several powers of ten off, so any etching, onset or end of growth there is unsure.", "rev-vdW-DF2": 548.0, "r²SCAN+rVV10": 548.0, "optB88-vdW": 548.0, "RPBE": 598.0}, {"member": "Ti₅Si₃(0001)", "note": "With shared crowding, 548 K. Any metal from the precursor by itself grows at this compound face's rates, though it would soon cover the face, so such growth may be false. The precursor's carbon has no sink in the model's main runs, so any that stays shuts the face, and limits the growth by assumption. A lack of deposition by the precursor alone, or a window's upper end, is therefore no sign that it's stable. In the other limit, if its carbon can also become graphite with no barrier, which may be too easy, the precursor alone first goes on depositing at 425 °C in rev-vdW-DF2. Only bare C atoms and chains become graphite, so any other fragments can jam the face, and delay that by over 100 K. TiCl3 leaves as fast as its vapour pressure in the model allows at 200 °C in r²SCAN+rVV10. That rate is an upper bound, and the pressure can be several powers of ten off, so any etching, onset or end of growth there is unsure. Near or below the simulated amounts of C*, DFT's layers rebuild the face or react, so their saturation is unsure, and a real face may go on reacting.", "rev-vdW-DF2": 698.0, "r²SCAN+rVV10": 723.0, "optB88-vdW": 648.0, "RPBE": 598.0}], "agreement": {"margin": 25.0, "all methods but RPBE": {"on_each_member's_sign": {"agree": 4, "disagree": 0}, "on_each_pair's_order": {"agree": 3, "disagree": 0, "too_close_to_tell": 3}}, "all methods": {"on_each_member's_sign": {"agree": 4, "disagree": 0}, "on_each_pair's_order": {"agree": 2, "disagree": 0, "too_close_to_tell": 4}}, "r²SCAN+rVV10 against rev-vdW-DF2": {"on_each_member's_sign": {"agree": 4, "disagree": 0}, "on_each_pair's_order": {"agree": 3, "disagree": 0, "too_close_to_tell": 3}, "mean_difference": 31.2, "mean_absolute_difference_as_percent_of_the_mean_size": 5.7, "mean_absolute_difference_in_changes_between_members_as_percent_of_their_mean_size": 23.3}, "optB88-vdW against rev-vdW-DF2": {"on_each_member's_sign": {"agree": 4, "disagree": 0}, "on_each_pair's_order": {"agree": 5, "disagree": 0, "too_close_to_tell": 1}, "mean_difference": -12.5, "mean_absolute_difference_as_percent_of_the_mean_size": 2.3, "mean_absolute_difference_in_changes_between_members_as_percent_of_their_mean_size": 20.0}, "RPBE against rev-vdW-DF2": {"on_each_member's_sign": {"agree": 2, "disagree": 0}, "on_each_pair's_order": {"agree": 0, "disagree": 0, "too_close_to_tell": 1}, "mean_difference": -25.0, "mean_absolute_difference_as_percent_of_the_mean_size": 12.0, "mean_absolute_difference_in_changes_between_members_as_percent_of_their_mean_size": 100.0}}}, {"quantity": "the width of the film's window of self-limited growth up to 400 °C, in K (25 for each temperature in it)", "methods_and_checks": ["Our own mean-field simulations of thermal ALD on one face of the film, every 25 °C from 50 to 650 °C, with rate constants from plane-wave DFT: rev-vdW-DF2's structures and vibrations, and each functional's single points. Doses are 10 Pa of the precursor for 2 s and 100 Pa of each co-reactant for 10 s. optB88-vdW is close kin to rev-vdW-DF2, and RPBE has no dispersion, which can give a molecule a false barrier to landing. The model has only the film's own surface and buries free carbon only where a quantity says so, so it can miss the decomposition that ends a real window. It assumes that by-products never return, so that an uphill cycle can run, that a dose of Si or B limits itself, and that just one layer of a compound film can react in a cycle, and mixes freely. It also assumes that H and a co-reactant's own species don't crowd the precursor's, though in DFT's layers they do. Many windows rest on that, so a note gives rev-vdW-DF2's value with shared crowding where it differs. Each cycle has its own list of steps, whose choice can change a carbon-bearing precursor's growth hundreds of times, and decide whether there is any. A full layer can jam, since a step's products need their whole size in it, which can give a false lack of growth. Growth can be very sensitive to those sizes: making one residue 7% smaller cut one cycle's a hundredfold, and giving fragments that differ only in H their own sizes, in place of one, moved some onsets by over 200 K, in several functionals alike. Growth counts as the film's where it's near its composition, the precursor doesn't go on depositing with its residues, and no one foreign solid stays favoured, with over one atom a nm² of its foreign elements on the face, through all the doses (in unlimited growth, the precursor's) of the last cycle, or of most of the last ones where they swing. One usually is after some dose, so a real film may be impure. Growth doesn't count as self-limited where a longer dose of the precursor, or of a co-reactant with Al or Zn, was found to raise the deposit steeply, to several layers. All four functionals put every checked deposition from a halide, a carbonyl or RuO4 too far uphill, by about half of its enthalpy's mean size, so a lack of growth, or etching, may be false even where they agree. This model missed our pass mark against published processes (70% of each outcome right, and temperatures within 50 K, better than guessing their median and 75% in order). So did an earlier version, whose cases guided its changes. It ran at its own doses, on flat faces, and is fitted to no case, but wasn't built blind to any. Growth counted, self-limited or not, at any temperature that the paper tried, unless one foreign solid stayed favoured. The figures are rev-vdW-DF2's. Its new cases are too few for a pass. Of 6 processes that grew the metal, it grew it in 3, but all of those are just old cases with one more dose. In 6 that grew an oxide or a nitride, it grew no metal, but nothing else either. For 7 precursors, its temperatures of decomposition were a mean 219 K from the published ones (42% of the absolute temperature; +162 K with its sign), or 120 K (23%; +40 K) if their carbon can become graphite, against 85 K for guessing their median. Many of the published ones are only upper bounds, and one is disputed. On the old cases, which are no test of the changes, it grew the metal in 19 of the 24 that did (RPBE in 4, and rev-vdW-DF2 in 2 if every adsorbate crowds every other), and wrongly in 3 of the 11 that didn't. It was off by 78 K (16%; +58 K) in 18 lowest reported temperatures of growth, against 47 K for guessing, and by 267 K (50%; +255 K) in 8 of decomposition, or 126 K (24%; +37 K) with graphite, against 86 K. Temperatures outside 50 to 650 °C count as those ends, and without graphite 9 of the 15 precursors didn't decompose below 650 °C. Most of the processes that grew the metal burn the ligands of Ru, Rh or Ir, and none confirms the model's growth from a chloride, or of a silicide or an aluminide. The model also missed our pass mark on published processes for Co, Cu, Ni, Pt, W and four nitrides, with no silicide or aluminide among them. They were listed beforehand, but the model was then changed after runs on closely related cycles, and a few weren't calculated. In rev-vdW-DF2 it grew the metal in 13 of 15 that did (7 if every adsorbate crowds every other, and 4 in RPBE), though two of those were only a Cu precursor's own decomposition. The count stayed at 13 until more of nitrogen's steps were added, which made it 14, but that came after these results had been seen, so the gain is no test. It grew the metal in just 2 of 12 more that had been set aside as poorer tests. It grew a conducting nitride in 2 of 10 that did, and only from 450 °C. Of 28 that gave an oxide, another nitride or nothing, it wrongly grew the conductor in 11 (4 with that crowding), and nothing in 14. With O₂ or O₃ as the only co-reactant, all 12 processes of Co, Cu, Ni and W really gave oxides, but it gave the metal in 7. It was off by a mean 122 K (23% of the absolute temperature; +89 K with its sign) in 11 lowest reported temperatures of growth, most of all on the nitrides, against 79 K for guessing their median. In 11 temperatures of decomposition, many only bounds and none on Cu or Ni, it was off by 264 K (51%; +264 K), or 135 K (26%; +84 K) with graphite, against 66 K. Those figures count as 650 °C the 2 that didn't grow below that, and the 7 that didn't decompose (1 with graphite)."], "members": [{"member": "C49-TiSi₂(021)", "note": "The precursor's carbon has no sink in the model's main runs, so any that stays shuts the face, and limits the growth by assumption. A lack of deposition by the precursor alone, or a window's upper end, is therefore no sign that it's stable. In the other limit, if its carbon can also become graphite with no barrier, which may be too easy, the precursor alone first goes on depositing at 200 °C in rev-vdW-DF2. Only bare C atoms and chains become graphite, so any other fragments can jam the face, and delay that by over 100 K. In optB88-vdW the equations couldn't be integrated at some temperatures up to 400 °C, which count as giving no growth.", "rev-vdW-DF2": 0.0, "r²SCAN+rVV10": 0.0, "optB88-vdW": 0.0, "RPBE": 0.0}, {"member": "C54-TiSi₂(111)", "note": "The precursor's carbon has no sink in the model's main runs, so any that stays shuts the face, and limits the growth by assumption. A lack of deposition by the precursor alone, or a window's upper end, is therefore no sign that it's stable. In the other limit, if its carbon can also become graphite with no barrier, which may be too easy, the precursor alone first goes on depositing at 200 °C in rev-vdW-DF2. Only bare C atoms and chains become graphite, so any other fragments can jam the face, and delay that by over 100 K. Near or below the simulated amounts of C* and Si*, DFT's layers rebuild the face or react, so their saturation is unsure, and a real face may go on reacting.", "rev-vdW-DF2": 0.0, "r²SCAN+rVV10": 0.0, "optB88-vdW": 0.0, "RPBE": 0.0}, {"member": "C54-TiSi₂(131)", "note": "Any metal from the precursor by itself grows at this compound face's rates, though it would soon cover the face, so such growth may be false. The precursor's carbon has no sink in the model's main runs, so any that stays shuts the face, and limits the growth by assumption. A lack of deposition by the precursor alone, or a window's upper end, is therefore no sign that it's stable. In the other limit, if its carbon can also become graphite with no barrier, which may be too easy, the precursor alone first goes on depositing at 275 °C in rev-vdW-DF2. Only bare C atoms and chains become graphite, so any other fragments can jam the face, and delay that by over 100 K. TiCl3 leaves as fast as its vapour pressure in the model allows at 200 to 225 °C in r²SCAN+rVV10; 225 to 250 °C in optB88-vdW. That rate is an upper bound, and the pressure can be several powers of ten off, so any etching, onset or end of growth there is unsure. Near or below the simulated amounts of Si*, DFT's layers rebuild the face or react, so their saturation is unsure, and a real face may go on reacting.", "rev-vdW-DF2": 0.0, "r²SCAN+rVV10": 0.0, "optB88-vdW": 0.0, "RPBE": 0.0}, {"member": "Ti₅Si₃(0001)", "note": "Any metal from the precursor by itself grows at this compound face's rates, though it would soon cover the face, so such growth may be false. The precursor's carbon has no sink in the model's main runs, so any that stays shuts the face, and limits the growth by assumption. A lack of deposition by the precursor alone, or a window's upper end, is therefore no sign that it's stable. In the other limit, if its carbon can also become graphite with no barrier, which may be too easy, the precursor alone first goes on depositing at 425 °C in rev-vdW-DF2. Only bare C atoms and chains become graphite, so any other fragments can jam the face, and delay that by over 100 K. TiCl3 leaves as fast as its vapour pressure in the model allows at 200 °C in r²SCAN+rVV10. That rate is an upper bound, and the pressure can be several powers of ten off, so any etching, onset or end of growth there is unsure. Near or below the simulated amounts of C*, DFT's layers rebuild the face or react, so their saturation is unsure, and a real face may go on reacting.", "rev-vdW-DF2": 0.0, "r²SCAN+rVV10": 0.0, "optB88-vdW": 0.0, "RPBE": 0.0}], "agreement": {"margin": 25.0, "all methods but RPBE": {"on_each_member's_sign": {"agree": 0, "disagree": 0, "too_close_to_tell": 4}, "on_each_pair's_order": {"agree": 0, "disagree": 0, "too_close_to_tell": 6}}, "all methods": {"on_each_member's_sign": {"agree": 0, "disagree": 0, "too_close_to_tell": 4}, "on_each_pair's_order": {"agree": 0, "disagree": 0, "too_close_to_tell": 6}}, "r²SCAN+rVV10 against rev-vdW-DF2": {"on_each_member's_sign": {"agree": 0, "disagree": 0, "too_close_to_tell": 4}, "on_each_pair's_order": {"agree": 0, "disagree": 0, "too_close_to_tell": 6}, "mean_difference": 0.0, "mean_absolute_difference_as_percent_of_the_mean_size": null, "mean_absolute_difference_in_changes_between_members_as_percent_of_their_mean_size": null}, "optB88-vdW against rev-vdW-DF2": {"on_each_member's_sign": {"agree": 0, "disagree": 0, "too_close_to_tell": 4}, "on_each_pair's_order": {"agree": 0, "disagree": 0, "too_close_to_tell": 6}, "mean_difference": 0.0, "mean_absolute_difference_as_percent_of_the_mean_size": null, "mean_absolute_difference_in_changes_between_members_as_percent_of_their_mean_size": null}, "RPBE against rev-vdW-DF2": {"on_each_member's_sign": {"agree": 0, "disagree": 0, "too_close_to_tell": 4}, "on_each_pair's_order": {"agree": 0, "disagree": 0, "too_close_to_tell": 6}, "mean_difference": 0.0, "mean_absolute_difference_as_percent_of_the_mean_size": null, "mean_absolute_difference_in_changes_between_members_as_percent_of_their_mean_size": null}}}]}